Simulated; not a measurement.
{"subject": "Segregation of H to the Σ9 (221)[1-10] symmetric tilt boundary of Ir (fcc)", "series": ["Guests at the Σ9 (221)[1-10] symmetric tilt boundary of Ir (fcc), in which the guest changes", "H at the grain boundaries of Ir (fcc), in which the boundary changes", "H at the Σ9 (221)[1-10] symmetric tilt boundary of fcc metals, in which the host changes"], "method": "Plane-wave PAW r²SCAN, at a cutoff of 570 eV, with no spin–orbit coupling, zero-point energy or entropy. The periodic cell has 152 sites and one guest for every 0.89 nm² of the boundary, 9.8 Å from its images. Its size is fixed, and its second boundary, whose atoms are held, is 12.5 Å away. The learned potential PET-MAD proposed forms at the boundary from 56 starts. r²SCAN relaxed 9 of those forms, mostly the likeliest to be lowest. The perfect crystal, in a cell of 108 sites, was searched likewise. The starts had the guest both on sites and in holes, and an atom that it replaces goes to the perfect crystal. A guest beside a vacancy wasn't tried, and a large one may lie lower there. Relaxations ran to 0.015 eV/Å, looser than the program's default, on 4 k-points with a Gaussian smearing of 0.25 eV. Each energy is a single point on 28 k-points, at a smearing of 0.15 eV, with a search for lower electronic states, extrapolated to no smearing. In those the program solves a few k-points and interpolates to the rest, which isn't its default, and the search's trials take a coarser mesh. The other cells' meshes are about as dense. The other methods are such single points on r²SCAN's lowest structures, scaled to their own volume of Ir: PBEsol (480 eV, lengths × 0.9959) and RPBE (480 eV, lengths × 1.011). Neighbours are an element's atoms up to 1.25 times as far as its nearest. A segregation energy is a form's energy less that of the guest's lowest form in the perfect crystal, so a negative one means that the boundary binds it. Whether the guest would dissolve or precipitate isn't tested.", "known_errors": "In our tests on 14 cases in metals, twice the area moved the lowest segregation energy by 0.04 eV on average (6% of the mean size, and at most 0.20 eV), and the change in the work of separation by 0.05 eV on average (5% of the mean size, and at most 0.39 eV). Harder searches on other potentials found a form over 0.05 eV lower, in the bulk or at the boundary, in none of 40 random cases, and on the faces in 1 of 40.", "lab_check": "This sort missed its lab check, of segregation energies in metals. Differences between guests' enthalpies in one metal were off by 0.43 eV, or 139% of their measured size. The median of three of our higher-energy boundaries stood for a polycrystal. Ours is the lowest site's energy at 0 K, while a measurement is made hot, and averages over many sites.", "clean_boundary": {"method": "r²SCAN", "crystal": "fcc", "sigma": 9, "disorientation_deg": 38.94, "energy_J_m2": 1.286, "excess_volume_A": 0.3, "work_of_separation_J_m2": 4.45, "roomiest_hole_radius_A": 2.12, "roomiest_hole_radius_in_the_bulk_A": 1.92, "repeat_in_coincidence_cells": 1, "found_by": "A search of 1,811 trials on interatomic potentials, ranked by the learned PET-MAD, varied the grains' slide, the boundary's number of atoms and its repeat, at the crystal's composition. r²SCAN relaxed the lowest candidates, and this is the lowest of those that ended soundly, or the simplest that ties with it."}, "in_the_perfect_crystal": [{"form": "interstitial", "r²SCAN": {"nearest_site_of_the_clean_cell_A": 1.92, "guest_to_neighbours_A": {"Ir": [1.96, 1.96, 1.97, 1.97, 1.97, 1.97]}, "guest_Voronoi_volume_A3": 7.6, "largest_move_of_the_host_A": 0.05, "guest_Bader_charge_e": -0.02}}, {"form": "interstitial", "r²SCAN": {"nearest_site_of_the_clean_cell_A": 1.66, "guest_to_neighbours_A": {"Ir": [1.77, 1.77, 1.77, 1.77]}, "guest_Voronoi_volume_A3": 8.7, "largest_move_of_the_host_A": 0.1, "guest_Bader_charge_e": -0.19, "above_the_lowest_eV": 0.16}}], "at_the_boundary": [{"form": "interstitial, 0.5 Å from the plane", "such_places_per_nm2": 9.02, "r²SCAN": {"nearest_site_of_the_clean_cell_A": 1.68, "guest_to_neighbours_A": {"Ir": [1.72, 1.81]}, "guest_Voronoi_volume_A3": 11.1, "largest_move_of_the_host_A": 0.05, "guest_Bader_charge_e": -0.05, "segregation_energy_eV": -0.88}}, {"form": "interstitial, 0.7 Å from the plane", "such_places_per_nm2": 9.02, "r²SCAN": {"nearest_site_of_the_clean_cell_A": 1.73, "guest_to_neighbours_A": {"Ir": [1.76, 1.9, 1.92]}, "guest_Voronoi_volume_A3": 10.3, "largest_move_of_the_host_A": 0.04, "guest_Bader_charge_e": -0.07, "segregation_energy_eV": -0.68}}, {"form": "interstitial, on the plane", "such_places_per_nm2": 9.02, "r²SCAN": {"nearest_site_of_the_clean_cell_A": 1.73, "guest_to_neighbours_A": {"Ir": [1.76, 1.76]}, "guest_Voronoi_volume_A3": 10.2, "largest_move_of_the_host_A": 0.04, "guest_Bader_charge_e": -0.02, "segregation_energy_eV": -0.64}}, {"form": "interstitial, 2.0 Å from the plane", "such_places_per_nm2": 9.02, "r²SCAN": {"nearest_site_of_the_clean_cell_A": 1.64, "guest_to_neighbours_A": {"Ir": [1.76, 1.84, 1.84, 2.17, 2.17]}, "guest_Voronoi_volume_A3": 8.1, "largest_move_of_the_host_A": 0.12, "guest_Bader_charge_e": -0.06, "segregation_energy_eV": -0.11}}, {"form": "interstitial, 2.8 Å from the plane", "such_places_per_nm2": 9.02, "r²SCAN": {"nearest_site_of_the_clean_cell_A": 1.79, "guest_to_neighbours_A": {"Ir": [1.86, 1.86, 1.86, 2.09, 2.1, 2.1]}, "guest_Voronoi_volume_A3": 7.7, "largest_move_of_the_host_A": 0.06, "guest_Bader_charge_e": -0.06, "segregation_energy_eV": -0.06}}, {"form": "in place of Ir, 2.4 Å from the plane (the roomiest site)", "such_places_per_nm2": 9.02, "r²SCAN": {"site_without_the_guest": {"neighbours": "10 Ir at a mean 2.68 Å", "Voronoi_volume_A3": 15.4}, "guest_off_that_site_A": 1.23, "guest_to_neighbours_A": {"Ir": [1.8, 1.85, 1.85]}, "guest_Voronoi_volume_A3": 12.4, "largest_move_of_the_host_A": 0.08, "guest_Bader_charge_e": -0.08, "segregation_energy_eV": 0.46}}], "lowest_form": {"segregation_energy_eV": {"r²SCAN": -0.88, "PBEsol": -0.82, "RPBE": -0.78}, "agreement": "The methods agree on the sign. In r²SCAN, PBEsol and RPBE the boundary binds the guest. They span 0.10 eV, or 11% of the largest."}, "cohesion": {"method": "The cell is parted at the weakest cut that was found for the clean boundary (others may be as weak) by 13 Å of vacuum, with a dipole correction, and relaxed. The change in the work of separation is the guest's energy on the faces less that in its lowest form at the boundary (Rice and Wang's measure), so a positive one strengthens it and a negative one embrittles it. This is ideal brittle parting, with no plasticity, and it matters only as far as the guest gathers there. r²SCAN relaxed 3 of the potential's forms on the faces.", "lab_check": "This sort passed its lab check, of the sign of a guest's effect on cohesion in metals. Most of those measurements are loose, and the size of the change is unchecked.", "with_the_guest_in_its_lowest_form_on_or_just_under_either_face": {"form": "added, 1.1 Å beyond the outermost plane of a face", "r²SCAN": {"guest_to_neighbours_A": {"Ir": [1.77, 1.78]}, "largest_move_of_the_host_A": 0.06, "guest_Bader_charge_e": -0.16, "change_in_work_function_eV": 0.1, "segregation_energy_eV": -1.69}, "change_in_work_of_separation_eV_per_guest": {"r²SCAN": -0.82, "PBEsol": -0.77, "RPBE": -0.78}, "at_this_coverage": {"r²SCAN": {"J_m2": -0.15, "percent_of_the_clean_work": -3.3}}, "agreement": "The methods agree on the sign. In r²SCAN, PBEsol and RPBE it lowers the work of separation of the boundary. They span 0.05 eV, or 6% of the largest."}, "with_the_guest_left_where_that_cut_finds_it": {"form": "added, 1.7 Å beyond the outermost plane of a face", "r²SCAN": {"guest_to_neighbours_A": {"Ir": [1.59]}, "largest_move_of_the_host_A": 0.08, "guest_Bader_charge_e": -0.11, "change_in_work_function_eV": 0.15, "segregation_energy_eV": -1.66}, "change_in_work_of_separation_eV_per_guest": {"r²SCAN": -0.79, "PBEsol": -0.66, "RPBE": -0.75}, "at_this_coverage": {"r²SCAN": {"J_m2": -0.14, "percent_of_the_clean_work": -3.2}}, "agreement": "The methods agree on the sign. In r²SCAN, PBEsol and RPBE it lowers the work of this parting, which isn't the easiest. They span 0.13 eV, or 16% of the largest."}}, "structure": {"about": "The lowest form at the boundary, relaxed in r²SCAN, in Å, from the guest outwards. The boundary is normal to z.", "cell": [[5.438, 8.156, 0.0], [-5.438, 8.156, 0.0], [0.0, 0.0, 24.958]], "atoms": "H 0.00 0.00 0.00; Ir -0.01 0.15 1.72; Ir -0.01 -1.81 -0.04; Ir -0.01 1.89 -1.24; Ir 1.37 -0.36 -1.93; Ir -1.38 -0.36 -1.93; Ir 1.36 2.33 1.06; Ir -1.37 2.33 1.06; Ir 2.71 0.14 1.67; Ir -2.73 0.14 1.67; Ir 2.71 -1.78 -0.04; Ir -2.73 -1.78 -0.04; Ir 1.35 -2.19 2.24; Ir -1.37 -2.19 2.24; Ir 2.71 1.86 -1.21; Ir -2.72 1.86 -1.21; Ir -0.01 -2.63 -2.57; Ir -0.01 1.00 -3.81; Ir 1.35 1.47 3.57; Ir -1.37 1.47 3.57; Ir 1.36 -3.96 -0.67; Ir -1.37 -3.96 -0.67; Ir -0.01 -0.82 4.21; Ir 1.35 4.20 -0.67; Ir -1.37 4.20 -0.67; Ir 4.07 -0.36 -1.90; Ir -4.09 -0.36 -1.90; Ir 2.71 -2.62 -2.56; Ir -2.73 -2.62 -2.56; Ir -0.01 3.74 2.91; Ir 1.35 3.26 -3.18; Ir -1.37 3.26 -3.18; Ir 2.71 1.00 -3.81; Ir -2.73 1.00 -3.81; Ir 1.35 -1.27 -4.48; Ir -1.37 -1.27 -4.48; Ir 2.71 -0.81 4.19; Ir -2.72 -0.81 4.19; Ir -0.01 -4.42 2.91; Ir 2.71 3.74 2.91; Ir -2.73 3.73 2.91; Ir 4.07 1.47 3.56; Ir -4.09 1.47 3.56; Ir 1.35 -3.06 4.81; Ir -1.37 -3.06 4.81; Ir 1.35 -4.90 -3.18; Ir -1.37 -4.90 -3.18; Ir 1.35 -5.84 1.05; Ir -1.37 -5.84 1.05; Ir -0.01 5.54 -2.56; Ir -0.01 2.82 5.48; Ir 4.07 -1.26 -4.48; Ir -4.09 -1.26 -4.48; Ir -0.01 -3.55 -5.10; Ir 1.35 0.54 6.11; Ir -1.37 0.54 6.11; Ir 1.35 2.36 -5.74; Ir -1.37 2.36 -5.74; Ir -0.01 0.12 -6.38; Ir -0.01 6.38 -0.04; Ir -0.01 -6.29 -1.21; Ir 1.35 5.96 2.23; Ir -1.37 5.96 2.23; Ir 2.71 2.83 5.49; Ir -2.73 2.83 5.49; Ir 2.71 -3.55 -5.10; Ir -2.73 -3.55 -5.10; Ir -0.01 4.61 -5.10; Ir 2.71 0.12 -6.38; Ir -2.73 0.12 -6.38; Ir -0.01 -1.71 6.76; Ir 1.35 5.09 4.81; Ir -1.37 5.09 4.81; Ir 4.07 0.54 6.11; Ir -4.09 0.54 6.11; Ir 1.35 -2.17 -7.01; Ir -1.37 -2.17 -7.01; Ir 2.71 -1.71 6.75; Ir -2.73 -1.71 6.75; Ir -0.01 -5.33 5.48; Ir -0.01 -7.15 -3.80; Ir -0.01 -8.02 1.67; Ir -0.01 1.92 8.01; Ir 1.35 -5.79 -5.74; Ir -1.37 -5.79 -5.74; Ir -0.01 7.35 4.19; Ir 1.35 -3.95 7.39; Ir -1.37 -3.95 7.39; Ir -0.01 3.72 -7.67; Ir 1.35 1.47 -8.30; Ir -1.37 1.47 -8.30; Ir 1.35 4.20 7.38; Ir -1.37 4.20 7.38; Ir 2.71 1.92 8.01; Ir -2.73 1.92 8.01; Ir 1.35 -0.35 8.68; Ir -1.37 -0.35 8.68; Ir -0.01 -4.43 -7.67; Ir 2.71 3.72 -7.67; Ir -2.73 3.72 -7.67; Ir -0.01 -0.81 -8.92; Ir 1.35 5.99 -7.00; Ir -1.37 5.99 -7.00; Ir -0.01 6.45 6.75; Ir 2.71 -0.81 -8.92; Ir 4.07 1.47 -8.30; Ir -2.73 -0.81 -8.92; Ir -4.09 1.47 -8.30; Ir 4.07 -0.35 8.68; Ir -4.09 -0.35 8.68; Ir -0.01 -2.61 9.31; Ir 2.71 -2.61 9.31; Ir -2.73 -2.61 9.31; Ir 1.35 -3.07 -9.58; Ir -1.37 -3.07 -9.58; Ir -0.01 -6.24 8.01; Ir -0.01 -8.04 -6.37; Ir 1.35 3.28 9.93; Ir -1.37 3.27 9.93; Ir -0.01 1.01 10.58; Ir -0.01 2.86 -10.25; Ir -0.01 5.55 9.31; Ir 1.35 0.53 -10.81; Ir -1.37 0.53 -10.81; Ir 1.35 5.08 -9.57; Ir -1.37 5.08 -9.57; Ir 2.71 1.01 10.58; Ir -2.72 1.01 10.58; Ir 2.71 2.86 -10.25; Ir -2.73 2.86 -10.25; Ir 1.35 -4.88 9.93; Ir -1.37 -4.88 9.93; Ir 1.35 -1.22 11.26; Ir -1.37 -1.22 11.26; Ir -0.01 -5.29 -10.25; Ir -0.01 -1.65 -11.43; Ir -0.01 7.35 -8.92; Ir 4.07 0.53 -10.81; Ir -4.08 0.53 -10.81; Ir 2.71 -1.65 -11.43; Ir -2.73 -1.65 -11.43; Ir 4.07 -1.22 11.26; Ir -4.08 -1.22 11.26; Ir -0.01 -3.55 11.82; Ir 2.71 -3.55 11.82; Ir -2.73 -3.55 11.82; Ir -0.01 4.61 11.82; Ir 1.35 2.43 12.44; Ir -1.37 2.43 12.44; Ir -0.01 -7.15 10.58; Ir -0.01 6.50 -11.43; Ir 1.35 -5.73 12.44; Ir -1.37 -5.73 12.44"}, "run_times": ["relaxations with the learned potential PET-MAD, which propose the guest's sites, 3 runs (108 to 152 atoms): 157 to 397 s each on 16 vCPUs (AMD EPYC, Intel Xeon).", "r²SCAN relaxation, 4 runs (108 to 109 atoms): 135 to 342 s each on 8 vCPUs (AMD EPYC).", "r²SCAN single point, with a search for lower electronic states, in the DFT code, 2 runs (108 to 152 atoms): 302 to 891 s each on 16 vCPUs (AMD EPYC).", "r²SCAN single point, with a search for lower electronic states, in the DFT code, 2 runs (109 atoms): 42 to 46 s each on one H100.", "PBEsol stresses of the perfect crystal, for its lattice, in the DFT code (1 atoms): 5 s on 16 vCPUs (AMD EPYC).", "PBEsol single point, with a search for lower electronic states, in the DFT code, 7 runs (108 to 153 atoms): 21 to 36 s each on one H200.", "RPBE stresses of the perfect crystal, for its lattice, in the DFT code (1 atoms): 5 s on 16 vCPUs (AMD EPYC).", "RPBE single point, with a search for lower electronic states, in the DFT code (109 atoms): 26 s on one H100.", "RPBE single point, with a search for lower electronic states, in the DFT code, 6 runs (108 to 153 atoms): 22 to 44 s each on one H200.", "r²SCAN relaxation, 16 runs (152 to 153 atoms): 13 to 27 s each on one H200.", "r²SCAN single point, with a search for lower electronic states, in the DFT code, 9 runs (152 to 153 atoms): 47 to 89 s each on one H200."]}